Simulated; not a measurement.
{"formula": "BaV(BF4)F6", "space_group": "Pnma", "property": "Bader charges", "method": {"name": "r²SCAN, with Bader's analysis of the density", "program": "our DFT code", "known_error": "In our tests on over 100 crystals, our DFT code's and VASP's mean charges of an element differed by 0.01 e in the median, and by about 0.3 e at most, in perchlorates, where our DFT code's match a calculation with all the electrons."}, "notes": ["Sites are numbered by element in the order of the structure's list, and are given only where an element's atoms differ by 0.05 e or more.", "A Bader charge is not an oxidation state: in a salt it's usually smaller, and in an alloy it also counts how the atoms share the space.", "Our own script averages the atoms' charges, and gives any maximum of the density on a bond between two like atoms of a non-metal or metalloid to those atoms.", "The remaining notes are on the crystal's structure and ground state.", "The gap of a halide in r²SCAN is typically 25 to 35% too narrow, by our tests."], "structure": {"cell": {"a": 10.5, "b": 6.451, "c": 11.909}, "sites": [["Ba", "4c", 0.2372, 0.25, 0.1057], ["V", "4c", 0.4848, 0.25, 0.7953], ["B", "4c", 0.3575, 0.25, 0.4266], ["F", "4c", 0.0839, 0.25, 0.822], ["F", "4c", 0.3241, 0.25, 0.3128], ["F", "4c", 0.3871, 0.25, 0.9193], ["F", "4c", 0.4903, 0.25, 0.4361], ["F", "8d", 0.0804, 0.0528, 0.6408], ["F", "8d", 0.1145, 0.5549, 0.2348], ["F", "8d", 0.1924, 0.5737, 0.9785]], "relaxed_in": "r²SCAN", "starting_structure": "a guess, made by putting other elements into another crystal's structure, and relaxing or resizing it with learned potentials"}, "values": {"mean_charges_e": {"Ba": 1.82, "V": 2.65, "B": 2.53, "F": -0.7}, "charges_of_unlike_sites_e": {"F1": -0.53, "F2": -0.86, "F3": -0.62, "F4": -0.86, "F5": -0.61, "F6": -0.6, "F7": -0.86}, "mean_basin_volumes_Å3": {"Ba": 23.8, "V": 5.7, "B": 1.0, "F": 16.0}}, "ground_state": {"method": "r²SCAN", "program": "our DFT code", "energy_above_hull_meV_per_atom": 0, "magnetic_order": "none"}, "notes_on_the_results": {"notes": ["The basins leave out 6% of the cell, where the density is under 0.001 electrons per bohr³."]}, "run_times": {"this_property": ["Our DFT code, r²SCAN single point with Bader charges (52 atoms, 54 k-points): 42 s on 16 vCPUs (AMD EPYC)."]}}